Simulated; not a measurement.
{"title": "Ordered monolayers of R–OH (R = dodecyl) on bare Cu(111)", "method": "Plane-wave PAW DFT in VASP 6.6.1, at 0 K with no vibrations. rev-vdW-DF2 relaxed the structures, and r²SCAN+rVV10, optB88-vdW and BEEF-vdW are single points on those. The three vdW-DFs use VASP's recommended PAW datasets at 500 eV, and r²SCAN+rVV10 harder ones at 600 eV. The single points have real-space projectors, a dipole correction and on a metal a finer mesh of k-points than the relaxations. Smearing is Gaussian, of 0.15 eV on a metal and otherwise 0.03, and energies are extrapolated to none. At each density, rigid molecules with extended chains were packed from random starts, the learned potential PET-MAD-S with D3 relaxed and varied the best of those, and DFT relaxed the lowest few. The free molecule is the lowest of up to four conformers, with its chain extended.", "known_errors": "This kind of calculation missed our marks against measured monolayers, each of which was compared at its measured density, or else at the one with the lowest energy per molecule. For 33 layers the change of work function was off by 0.5 to 0.6 eV (69 to 87%, by the functional), mostly too negative, which is about as poor as guessing one value. Only 8 of those were measured from a clean face, and there rev-vdW-DF2 was off by 0.4 eV (56%). The tilts of 22 were off by 23° (109%), mostly too large. The thicknesses of 13 were off by 18%, and the densities of 18 by 19%, both mostly too small. The energies are unchecked. A second, harder search of 55 random layers found a packing over 0.1 eV lower for 3 of them, by up to 0.3 eV (16%). It moved their changes of work function, which depend strongly on the packing, by about 0.14 eV (12%) on average, and by up to 1.6 eV. Finer k-points moved 16 layers' energies by at most 0.02 eV (0.3% on average). The layer is a perfect crystal with at most three molecules in its cell, on a flat face. So small a cell can space the heads unevenly, which overstates a layer's crowding. A real layer has disordered chains, domains and pinholes, and may rebuild the face, as thiolates do on Cu, Ag and Au by binding adatoms. The search started from the stated form of the head, with acidic protons free to move, so another form may be lower. No barrier to forming the layer, or to its falling apart, was calculated. The energies leave out the entropy that a gas loses on binding, and any solvent, so they don't by themselves say which density forms. ", "face": {"name": "bare Cu(111)", "made": "The slab was cut from the bulk crystal, with 4 atomic layers. The lowest 2 are held at the bulk's places. It keeps the lattice constants of r²SCAN+rVV10, and was relaxed again in each layer's own cell."}, "molecule": {"formula": "C₁₂H₂₆O", "smiles": "OCCCCCCCCCCCC", "R": "dodecyl"}, "equation": "R–OH → RO* + ½ H₂", "notation": "* marks what is on the face, and a negative energy is downhill from the clean face and the gas. A tilt is from the face's normal, and the thickness runs from the clean face's highest atom to each molecule's highest, both other than H, and is averaged over the cell's molecules. The change of work function is that of the vacuum level over the face, against that under the slab.", "layers": [{"molecules_per_nm²": 5.21, "area_per_molecule_Å²": 19.2, "molecules_in_the_cell": 2, "k_points": "5×10", "energy_of_the_equation_per_molecule_eV": {"rev-vdW-DF2": -1.06, "r²SCAN+rVV10": -1.27, "optB88-vdW": -1.53, "BEEF-vdW": -0.56}, "energy_per_area_in_rev-vdW-DF2_eV_per_nm²": -5.5, "change_of_work_function_eV": {"rev-vdW-DF2": -1.58, "r²SCAN+rVV10": -1.61, "optB88-vdW": -1.5, "BEEF-vdW": -1.42}, "work_function_of_the_clean_slab_eV": {"rev-vdW-DF2": 5.07, "r²SCAN+rVV10": 4.95, "optB88-vdW": 5.09, "BEEF-vdW": 4.99}, "tilt_of_each_tail_degrees": [27, 27], "thickness_Å": 15.2, "gauche_bonds_within_the_cell's_tails": 0, "each_molecule's_bonds_to_the_face_Å": ["O–Cu 2.02, O–Cu 2.04, O–Cu 2.04", "O–Cu 2.04, O–Cu 2.10, O–Cu 2.16"], "packings_relaxed_with_the_potential": 80, "DFT's_other_packings_above_it_eV_per_molecule": [0.0, 0.02]}, {"molecules_per_nm²": 4.55, "area_per_molecule_Å²": 22.0, "molecules_in_the_cell": 1, "k_points": "8×9", "energy_of_the_equation_per_molecule_eV": {"rev-vdW-DF2": -1.16, "r²SCAN+rVV10": -1.35, "optB88-vdW": -1.63, "BEEF-vdW": -0.71}, "energy_per_area_in_rev-vdW-DF2_eV_per_nm²": -5.3, "change_of_work_function_eV": {"rev-vdW-DF2": -1.64, "r²SCAN+rVV10": -1.66, "optB88-vdW": -1.56, "BEEF-vdW": -1.49}, "work_function_of_the_clean_slab_eV": {"rev-vdW-DF2": 5.06, "r²SCAN+rVV10": 4.94, "optB88-vdW": 5.06, "BEEF-vdW": 4.98}, "tilt_of_each_tail_degrees": [38], "thickness_Å": 13.6, "gauche_bonds_within_the_cell's_tails": 0, "each_molecule's_bonds_to_the_face_Å": ["O–Cu 2.04, O–Cu 2.04, O–Cu 2.05"], "packings_relaxed_with_the_potential": 58, "DFT's_other_packings_above_it_eV_per_molecule": [0.05, 0.06]}, {"molecules_per_nm²": 3.64, "area_per_molecule_Å²": 27.4, "molecules_in_the_cell": 1, "k_points": "7×10", "energy_of_the_equation_per_molecule_eV": {"rev-vdW-DF2": -1.18, "r²SCAN+rVV10": -1.39, "optB88-vdW": -1.6, "BEEF-vdW": -0.81}, "energy_per_area_in_rev-vdW-DF2_eV_per_nm²": -4.3, "change_of_work_function_eV": {"rev-vdW-DF2": -1.51, "r²SCAN+rVV10": -1.55, "optB88-vdW": -1.47, "BEEF-vdW": -1.38}, "work_function_of_the_clean_slab_eV": {"rev-vdW-DF2": 5.07, "r²SCAN+rVV10": 4.95, "optB88-vdW": 5.08, "BEEF-vdW": 4.99}, "tilt_of_each_tail_degrees": [48], "thickness_Å": 11.8, "gauche_bonds_within_the_cell's_tails": 0, "each_molecule's_bonds_to_the_face_Å": ["O–Cu 2.03, O–Cu 2.04, O–Cu 2.05"], "packings_relaxed_with_the_potential": 58, "DFT's_other_packings_above_it_eV_per_molecule": [0.06, 0.27]}], "between_the_densities": {"molecules_per_nm²_with_the_lowest_energy_per_molecule": {"rev-vdW-DF2": 3.64, "r²SCAN+rVV10": 3.64, "optB88-vdW": 4.55, "BEEF-vdW": 3.64}, "one_density_is_within_0.05_eV_of_the_lowest_in_every_method": true, "energy_of_each_added_molecule_eV": {"from 3.64 to 4.55 per nm²": {"rev-vdW-DF2": -1.1, "r²SCAN+rVV10": -1.2, "optB88-vdW": -1.7, "BEEF-vdW": -0.3}, "from 4.55 to 5.21 per nm²": {"rev-vdW-DF2": -0.4, "r²SCAN+rVV10": -0.7, "optB88-vdW": -0.8, "BEEF-vdW": 0.5}}, "note": "An added molecule's energy is a small difference between two layers, which magnifies their errors several times."}, "structure_of_one_layer": {"molecules_per_nm²": 4.55, "cell_Å": [[-2.518, 4.36, 0.0], [-3.776, -2.18, 0.0], [0.0, 0.0, 42.0]], "atoms_Å": ["Cu -2.52 1.45 1.00 held", "Cu -1.26 0.73 3.06 held", "Cu 0.01 0.02 5.12", "Cu -5.01 1.47 7.14", "Cu -1.26 -0.73 1.00 held", "Cu -2.52 2.91 3.06 held", "Cu -1.24 2.18 5.12", "Cu -3.73 -0.70 7.20", "Cu -3.78 -0.73 1.00 held", "Cu -2.52 -1.45 3.06 held", "Cu -3.74 2.20 5.17", "Cu -2.54 1.50 7.28", "Cu -5.04 1.45 1.00 held", "Cu -3.78 0.73 3.06 held", "Cu -2.51 0.01 5.17", "Cu -1.23 -0.76 7.27", "O -1.20 0.75 8.64", "C -0.96 0.82 10.05", "C -1.20 2.22 10.61", "C -0.74 2.35 12.07", "C -1.00 3.73 12.67", "C -0.45 3.89 14.09", "C -0.72 5.25 14.72", "C -0.14 5.41 16.12", "C -0.43 6.77 16.76", "C 0.16 6.92 18.16", "C -0.14 8.27 18.81", "C 0.44 8.42 20.21", "C 0.15 9.77 20.86", "H 0.08 0.52 10.24", "H -1.62 0.09 10.56", "H -2.28 2.47 10.52", "H -0.65 2.94 9.97", "H 0.34 2.14 12.12", "H -1.24 1.58 12.69", "H -0.56 4.51 12.02", "H -2.09 3.93 12.68", "H 0.65 3.71 14.07", "H -0.87 3.10 14.74", "H -1.82 5.43 14.75", "H -0.31 6.05 14.06", "H -0.55 4.61 16.77", "H 0.95 5.25 16.09", "H -0.03 7.57 16.10", "H -1.52 6.93 16.80", "H 1.25 6.76 18.12", "H -0.24 6.12 18.81", "H -1.23 8.44 18.84", "H 0.27 9.08 18.17", "H 0.04 7.61 20.85", "H 1.54 8.25 20.17", "H 0.55 10.59 20.24", "H 0.60 9.85 21.86", "H -0.94 9.93 20.96"]}, "run_times": ["rev-vdW-DF2 relaxation of a molecule in VASP, with the learned potential PET-MAD-S choosing the steps, 2 runs (39 atoms): 307 to 348 s each on 32 vCPUs (AMD EPYC).", "single points of a molecule in VASP, in rev-vdW-DF2, optB88-vdW, BEEF-vdW (39 atoms): 486 s on 32 vCPUs (AMD EPYC).", "single points of a molecule in VASP, in r²SCAN+rVV10 (39 atoms): 448 s on 32 vCPUs (AMD EPYC).", "rev-vdW-DF2 relaxation of a molecule in VASP, with the learned potential PET-MAD-S choosing the steps (2 atoms): 160 s on 8 vCPUs (AMD EPYC).", "single points of a molecule in VASP, in rev-vdW-DF2, optB88-vdW, BEEF-vdW (2 atoms): 206 s on 8 vCPUs (AMD EPYC).", "single points of a molecule in VASP, in r²SCAN+rVV10 (2 atoms): 183 s on 8 vCPUs (AMD EPYC).", "search over packings with the learned potential PET-MAD-S and D3 (104 atoms): 397 s on 32 vCPUs (AMD EPYC).", "rev-vdW-DF2 relaxation in VASP, with the learned potential PET-MAD-S choosing the steps, 10 runs (54 to 104 atoms): 1,105 to 4,563 s each on 32 vCPUs (AMD EPYC, Intel Xeon).", "rev-vdW-DF2 relaxation in VASP, with the learned potential PET-MAD-S choosing the steps, 7 runs (16 to 28 atoms): 631 to 1,316 s each on 16 vCPUs (AMD EPYC).", "single points in VASP, in rev-vdW-DF2, optB88-vdW, BEEF-vdW, 4 runs (54 to 104 atoms): 1,077 to 4,135 s each on 32 vCPUs (AMD EPYC, Intel Xeon).", "single points in VASP, in r²SCAN+rVV10, 6 runs (16 to 104 atoms): 890 to 4,181 s each on 32 vCPUs (AMD EPYC).", "single points in VASP, in rev-vdW-DF2, with spin, 3 runs (54 to 104 atoms): 477 to 2,406 s each on 32 vCPUs (AMD EPYC, Intel Xeon).", "single points in VASP, in rev-vdW-DF2, optB88-vdW, BEEF-vdW, 4 runs (16 to 28 atoms): 1,623 to 3,507 s each on 16 vCPUs (AMD EPYC, Intel Xeon).", "search over packings with the learned potential PET-MAD-S and D3, 2 runs (54 to 58 atoms): 302 to 318 s each on 16 vCPUs (AMD EPYC, Intel Xeon)."]}